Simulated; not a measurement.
{"material": "amorphous Si₇₃La₂₇ oxide", "family": "silicate, aluminate and oxynitride glasses", "design": {"Al": 0, "Mg": 0, "Sr": 0, "La": 27, "Y": 0, "Sc": 0, "Ta": 0, "Ti": 0, "nitrogen": 0}, "nominal_atomic_percent": {"Si": 25.48, "La": 9.42, "O": 65.1}, "method": "One small cell of this glass, which a learned potential quenched from the melt. r²SCAN in the DFT code relaxed the atoms without spin, in a cell whose volume the potential had set, and HSE06 was run on the result. A gap lies between a cell's highest filled and lowest empty levels at Γ, so tail and defect states count. The formation energy is from the elements' crystals and O₂ and N₂ molecules, with no correction. The quench is many orders of magnitude faster than any real melt's, and the glass has no hydrogen or pores, so a deposited film may be denser or lighter. This composition may crystallise or unmix when it is really melted.", "check_against_measurements": "None of these values has been checked against measurements.", "atoms_in_the_cell": {"La": 8, "O": 54, "Si": 21}, "shows_crystalline_order": false, "formation_energy_ev_per_atom": -3.131, "r2scan_gap_ev": 4.201, "hse06_gap_ev": 5.373, "relaxation": {"converged": true, "steps": 7, "energy_change_ev": -0.147, "largest_force_left_ev_per_angstrom": 0.062}, "structure_from_the_learned_potential": {"cubic_cell_side_angstrom": 10.79, "positions_angstrom": {"La": [[4.351, 5.618, 8.457], [9.384, 10.682, 3.629], [0.322, 5.294, 9.775], [4.996, 10.007, 8.966], [9.651, 6.557, 3.124], [4.833, 0.635, 5.402], [7.655, 4.04, 6.306], [4.184, 2.084, 1.027]], "O": [[9.0, 9.2, 0.302], [4.164, 9.124, 2.897], [4.87, 6.161, 10.632], [0.707, 9.972, 7.228], [3.287, 2.136, 5.263], [7.034, 9.731, 9.559], [3.257, 4.809, 1.539], [9.5, 10.397, 8.806], [2.783, 8.365, 0.772], [7.817, 2.478, 8.652], [9.052, 10.156, 6.253], [2.386, 0.042, 2.076], [3.068, 7.344, 4.518], [5.423, 1.816, 9.907], [1.698, 1.039, 8.775], [0.44, 7.836, 10.525], [2.331, 6.648, 9.399], [6.139, 5.933, 6.456], [10.052, 5.208, 7.727], [4.362, 10.463, 0.507], [0.958, 6.468, 5.911], [8.071, 5.434, 2.059], [9.13, 2.703, 5.114], [10.36, 2.616, 9.768], [9.69, 7.681, 6.893], [7.564, 2.787, 2.48], [1.708, 1.885, 0.391], [2.395, 9.305, 9.156], [5.672, 3.701, 7.993], [1.927, 3.677, 9.297], [0.556, 4.771, 1.258], [8.427, 0.978, 10.703], [2.917, 4.781, 5.243], [0.597, 10.295, 0.276], [10.562, 8.615, 2.262], [5.158, 1.647, 2.941], [7.186, 8.435, 6.671], [5.464, 8.041, 4.871], [9.285, 5.646, 5.257], [8.22, 3.659, 0.129], [5.779, 4.287, 1.39], [10.244, 1.566, 7.189], [0.889, 3.268, 5.638], [6.299, 2.832, 4.921], [0.227, 0.811, 4.855], [1.386, 5.82, 3.377], [4.823, 7.832, 7.587], [2.035, 3.308, 3.192], [10.594, 1.119, 2.134], [5.886, 1.04, 7.491], [7.197, 0.547, 3.981], [3.376, 10.536, 7.149], [8.784, 8.352, 4.456], [4.878, 6.585, 2.609]], "Si": [[5.878, 7.509, 6.383], [2.297, 3.28, 4.845], [10.517, 2.111, 5.633], [3.442, 9.665, 1.54], [2.051, 8.043, 10.129], [1.212, 2.294, 9.636], [6.635, 2.016, 3.567], [8.734, 2.404, 10.013], [4.415, 7.722, 3.685], [2.029, 10.438, 7.992], [10.531, 8.984, 0.711], [8.441, 10.276, 10.004], [4.725, 5.582, 1.317], [1.78, 4.639, 2.269], [6.134, 2.26, 8.536], [10.216, 6.189, 6.467], [8.648, 8.58, 6.037], [1.057, 0.67, 1.32], [10.082, 10.76, 7.364], [7.437, 4.084, 1.514], [2.098, 6.117, 4.839]]}}, "structure_relaxed_by_dft": {"cubic_cell_side_angstrom": 10.79, "positions_angstrom": {"La": [[4.423, 5.642, 8.429], [9.337, 10.713, 3.623], [0.338, 5.267, 9.776], [5.035, 10.013, 9.008], [9.645, 6.553, 3.15], [4.839, 0.683, 5.44], [7.674, 4.008, 6.321], [4.191, 2.087, 1.029]], "O": [[9.01, 9.191, 0.283], [4.147, 9.081, 2.889], [4.887, 6.215, 10.62], [0.745, 9.979, 7.177], [3.235, 2.137, 5.311], [7.12, 9.742, 9.448], [3.233, 4.837, 1.463], [9.601, 10.453, 8.82], [2.77, 8.353, 0.758], [7.846, 2.453, 8.676], [9.072, 10.173, 6.261], [2.365, 0.006, 2.108], [3.063, 7.337, 4.539], [5.48, 1.79, 9.954], [1.697, 1.014, 8.766], [0.429, 7.806, 10.512], [2.332, 6.619, 9.402], [6.182, 5.955, 6.544], [10.056, 5.217, 7.733], [4.359, 10.452, 0.534], [0.917, 6.49, 5.892], [8.054, 5.485, 2.003], [9.082, 2.643, 5.104], [10.358, 2.604, 9.784], [9.629, 7.671, 6.913], [7.544, 2.848, 2.521], [1.714, 1.837, 0.396], [2.397, 9.268, 9.139], [5.701, 3.711, 8.066], [1.913, 3.641, 9.303], [0.548, 4.747, 1.271], [8.441, 0.949, 10.739], [2.892, 4.793, 5.262], [0.637, 10.246, 0.296], [10.542, 8.574, 2.254], [5.121, 1.731, 2.956], [7.149, 8.51, 6.635], [5.482, 7.962, 4.841], [9.265, 5.636, 5.266], [8.216, 3.64, 0.15], [5.771, 4.302, 1.339], [10.29, 1.588, 7.157], [0.834, 3.304, 5.551], [6.257, 2.857, 4.952], [0.219, 0.806, 4.816], [1.379, 5.819, 3.372], [4.813, 7.857, 7.564], [2.098, 3.332, 3.179], [10.58, 1.124, 2.112], [5.891, 1.061, 7.51], [7.133, 0.585, 3.981], [3.425, 10.542, 7.189], [8.785, 8.367, 4.456], [4.839, 6.55, 2.601]], "Si": [[5.887, 7.523, 6.387], [2.289, 3.291, 4.841], [10.506, 2.107, 5.586], [3.417, 9.647, 1.545], [2.037, 8.022, 10.118], [1.203, 2.255, 9.655], [6.602, 2.056, 3.587], [8.74, 2.379, 10.052], [4.401, 7.686, 3.681], [2.055, 10.414, 7.985], [10.541, 8.953, 0.713], [8.491, 10.279, 9.981], [4.708, 5.592, 1.278], [1.787, 4.648, 2.255], [6.16, 2.255, 8.573], [10.181, 6.197, 6.475], [8.641, 8.611, 6.036], [1.047, 0.643, 1.339], [10.128, 10.782, 7.339], [7.43, 4.112, 1.518], [2.068, 6.12, 4.836]]}}, "run_times": ["a learned potential's quench at 7 K/ps in LAMMPS, 4 melts to a run, 4 runs (401 atoms): 4,467 to 4,657 s each on 4 vCPUs (AMD EPYC, Intel Xeon).", "a learned potential's quench of 6 small cells in LAMMPS (80 atoms): 270 s on 4 vCPUs (Intel Xeon).", "r²SCAN relaxation, 6 runs (78 to 83 atoms): 27 to 140 s each on 16 vCPUs (AMD EPYC, Intel Xeon).", "r²SCAN single point, 6 runs (78 to 83 atoms): 6 to 14 s each on 16 vCPUs (AMD EPYC, Intel Xeon).", "HSE06 single point, 6 runs (78 to 83 atoms): 15 to 59 s each on 16 vCPUs (AMD EPYC, Intel Xeon)."]}